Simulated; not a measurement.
{"formula": "SrCaBiCmO6", "space_group": "P-1", "property": "magnetic ordering temperature, exchange couplings and magnons", "method": {"name": "r²SCAN fit to collinear orders' energies, with a classical Monte Carlo", "program": "The DFT code and UppASD 6.0.2", "known_error": "Our tests had too few crystals with such spins to give its error."}, "notes": ["These values belong to the calculated collinear order, which may well not be the real one, and another order would have others.", "The couplings are from the energies of collinear orders, with the relaxed crystal held. 22 runs were made, in cells of up to 40 atoms. The k-meshes have 16 to 36 points.", "The Curie–Weiss temperature is much rougher than an ordering temperature, and can have the wrong sign where couplings compete.", "With the same couplings, quantum spins S would have mean-field and Curie–Weiss temperatures (S + 1)/S times as large as these classical ones.", "An element's sites are numbered as they come in the structure.", "The remaining notes are on the crystal's structure and ground state.", "Nearly all the compounds of Cm from which the hull is built are copies of like elements' compounds, so a missing competing phase is likelier than usual.", "The ground state's band edges weren't searched for again with spin–orbit coupling, so its gap with that may be too wide. The ground state's two gaps alone don't show whether spin–orbit coupling has inverted the bands.", "The gap in r²SCAN is typically 20 to 30% too narrow, by our tests.", "With spin–orbit coupling a gap in r²SCAN is usually too narrow, unless the bands are inverted, so it needn't be nearer the real one than the gap without.", "r²SCAN can choose the wrong magnetic order, or give one to a crystal that really has none."], "structure": {"cell": {"a": 5.844, "b": 6.054, "c": 8.418, "alpha": 90.05, "beta": 89.82, "gamma": 89.89}, "sites": [["Sr", "2i", 0.0112, 0.5529, 0.7482], ["Ca", "2i", 0.4855, 0.0489, 0.7512], ["Bi", "1a", 0, 0, 0], ["Bi", "1h", 0.5, 0.5, 0.5], ["Cm", "1b", 0, 0, 0.5], ["Cm", "1e", 0.5, 0.5, 0], ["O", "2i", 0.125, 0.0382, 0.2365], ["O", "2i", 0.1839, 0.2878, 0.9406], ["O", "2i", 0.2038, 0.3143, 0.5464], ["O", "2i", 0.2927, 0.814, 0.9354], ["O", "2i", 0.3224, 0.7942, 0.5684], ["O", "2i", 0.3992, 0.566, 0.2627]], "relaxed_in": "r²SCAN", "starting_structure": "a guess, made by putting other elements into another crystal's structure, with its cell estimated from like compounds, by learned potentials and a fit to DFT's volumes"}, "values": {"neel_temperature_K": null}, "ground_state": {"method": "r²SCAN", "program": "dft", "energy_above_hull_meV_per_atom": 17, "magnetic_order": "antiferromagnetic"}, "notes_on_the_results": {"notes": ["Because of the f moments of Cm, none of the figures below is given as a value.", "They are fitted to E = −Σ J e·e over pairs of unit vectors, so a positive J favours parallel spins. There are 12 couplings, out to 8.4 Å, which take in those of longer bonds. Of the couplings, 1 is too small to tell from none, and taken as none. The fit has no separate term for 2 bonds within that reach, the shortest at 8.42 Å, so their couplings are either missing or taken in by others. The fit misses the energies by 0.02 meV per spin, where those energies span 7.8 meV per spin. The spins are Cm1 7.0 and Cm2 7.0 μB, by the orders' net moments. Spin–orbit coupling is left out, and the functional describes the f moments of Cm badly, so what follows may be far from the truth. One of the orders lies 0.24 meV per spin below the calculated order.", "The chief couplings in meV, each with the first atom's number of such neighbours and how their spins lie: Cm1–Cm1 −0.87 (2 at 5.84 Å, opposed), −1.34 (2 at 6.05 Å, opposed), −0.41 (2 at 8.41 Å, parallel); Cm2–Cm2 −0.77 (2 at 5.84 Å, opposed), −1.21 (2 at 6.05 Å, opposed), −0.38 (2 at 8.41 Å, parallel), −0.06 (2 at 8.41 Å, opposed); Cm1–Cm2 −0.92 (2 at 5.95 Å, half opposed), −0.88 (2 at 5.95 Å, half opposed), −0.77 (2 at 5.95 Å, half opposed), −0.72 (2 at 5.95 Å, half opposed).", "All of one atom's couplings add up to: Cm1 +3.60, Cm2 +3.31 meV. In such a sum each counts as positive where it favours this order. In the model, parallel spins lie 7.6 meV per spin above this order, with the structure held.", "Cooled in UppASD, the model ends in a spiral or canted state, 0.59 meV per spin below this order. That gain is 25.6% of the cooled state's energy. In that state the Cm1–Cm2 pairs at 5.95 Å that are parallel in this order have a mean cosine of −0.34, and the Cm1–Cm2 pairs at 5.95 Å that are opposed in this order have a mean cosine of −0.34.", "In a classical Monte Carlo (UppASD) the cooled state orders at 10 K, against 18 K in mean field. That state isn't the collinear order that was calculated. The Curie–Weiss temperature is −45 K for these classical spins."]}, "run_times": {"this_property": ["r²SCAN single point, 22 runs (spin-polarised): from 16 s (20 atoms, 36 k-points) to 87 s (40 atoms, 16 k-points) on 16 vCPUs (Intel Xeon), summing to 19 min.", "UppASD, classical Heisenberg Monte Carlo temperature scan with the model's ground state (4 spins and 30 couplings per cell, supercells of some thousands of spins): 30 s on 16 vCPUs (Intel Xeon).", "Together these used 5.2 vCPU-hours."]}}